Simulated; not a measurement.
{"series": "Pairs of F on a site of N with a defect on a site of Ga in wurtzite GaN, at the charge -1", "what_changes": "the partner", "about": "These values are gathered from the members' own records, and the series may have further members that aren't given here. A pair of members is compared in the methods that have both. The methods disagree on it if two put it in opposite orders, each by more than any stated margin, and it's otherwise too close to tell if one is within that margin. Signs are counted likewise. A percentage is null where the mean size is within the margin. Agreement between methods doesn't show that they're right.", "quantities": [{"quantity": "the relaxation volume with the Fermi level tied to the valence band's edge, in Å³", "methods_and_checks": ["Plane-wave PAW DFT, from supercells' stresses, with each method on its own lattice. Against measurements, and as a share of their mean size, HSE06 missed the volumes of 12 dopants in Si, Ge, GaAs and diamond by 20% on average, the pressure shifts of 16 levels in Si, Ge, GaAs and InP by 19%, and the traceless dipoles of 6 defects in Si and diamond by 26%, with every clear sign right. Most of those levels' shifts are largely the band's own. No other host was checked, and so no oxide or nitride."], "members": [{"member": "Be on a site of Ga", "HSE06": -2.0, "DD-r²SCAN": -2.0, "r²SCAN": -2.2}, {"member": "Ca on a site of Ga", "HSE06": 14.5, "DD-r²SCAN": 14.0, "r²SCAN": 14.1}, {"member": "Cd on a site of Ga", "HSE06": 12.3, "DD-r²SCAN": 11.8, "r²SCAN": 11.9}, {"member": "Mg on a site of Ga", "HSE06": 7.4, "DD-r²SCAN": 7.0, "r²SCAN": 7.1}, {"member": "Mn on a site of Ga", "HSE06": 8.7, "DD-r²SCAN": 8.2, "r²SCAN": 8.2}, {"member": "Zn on a site of Ga", "HSE06": 6.7, "DD-r²SCAN": 6.2, "r²SCAN": 6.1}, {"member": "a vacancy of Ga", "HSE06": 4.9, "DD-r²SCAN": 4.3, "r²SCAN": 4.1}], "agreement": {"margin": 0.7, "all methods": {"on_each_member's_sign": {"agree": 7, "disagree": 0}, "on_each_pair's_order": {"agree": 20, "disagree": 0, "too_close_to_tell": 1}}, "DD-r²SCAN against HSE06": {"on_each_member's_sign": {"agree": 7, "disagree": 0}, "on_each_pair's_order": {"agree": 20, "disagree": 0, "too_close_to_tell": 1}, "mean_difference": -0.429, "mean_absolute_difference_as_percent_of_the_mean_size": 5.3, "mean_absolute_difference_in_changes_between_members_as_percent_of_their_mean_size": 3.0}, "r²SCAN against HSE06": {"on_each_member's_sign": {"agree": 7, "disagree": 0}, "on_each_pair's_order": {"agree": 20, "disagree": 0, "too_close_to_tell": 1}, "mean_difference": -0.457, "mean_absolute_difference_as_percent_of_the_mean_size": 5.7, "mean_absolute_difference_in_changes_between_members_as_percent_of_their_mean_size": 3.8}}}]}